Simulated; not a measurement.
{"material": "I4/mmm Sm₂O₂Te(103) on I4/mmm Bi₂O₂Se(103)", "family": "junctions of semiconductors and insulators", "design": {"substrate": "Bi2O2Se", "film": "Sm2O2Te", "fit": 1}, "method": "One abrupt interface between two stoichiometric slabs in vacuum, at 0 K, with the film strained to the substrate. Indices are on the axes of each space group's standard setting. Each crystal was relaxed beforehand in r²SCAN+rVV10 in VASP. The learned potential PET-MAD ranked its faces and endings, and with D3 chose the arrangement, and but for magnetic metals and some other magnets set the film's thinning and inner displacements and each slab's far face, which DFT holds as they are. r²SCAN+rVV10 in our DFT code (PAW, 480 eV, dipole correction) relaxed up to 6 Å on each side of the interface, and the same atoms of each slab alone, for up to three pairs of endings. The values are those of the pair with the highest work of separation less the cost of its two cuts, which is the potential's less what the bare slabs gain in DFT. Band edges are those of the unstrained bulk crystals in HSE06, plus any spin–orbit shift, lined up by the atoms' potentials in each slab's middle, and followed to the interface along any field there. The spin–orbit shifts of Bi₂O₂Se are HSE06's own, on that build. They're how far the whole zone's edges move, against the mean potential, when the coupling is turned on. The spin–orbit shifts of Sm₂O₂Te are from r²SCAN in VASP.", "check_against_measurements": {"summary": "The valence offsets were compared with published measurements on 103 pairs, whatever face was measured, and the conduction offsets on 40, many of them derived from measured gaps. They were 0.91 and 0.93 eV off (root mean square). Half of the valence offsets were within 0.38 eV, but 19 missed by over 1 eV, and the worst by 3.9 eV. Sorted afterwards, those with a face that is said to be made neutral by a partly filled plane, or with a warning of a field, did no better than predicting no change, and those with a gap of over 6 eV were about 1.2 eV off. The work and the dipole are unchecked. About a fifth of the library was added after this comparison: most of its magnets, ordered alloys and semimetals, every crystal of over 24 atoms, and those with Pr, Nd or a noble gas.", "properties": {"valence offset": {"bar": "missed, with a mean error in a change of 0.92 eV, against a bar of 0.35 and 1.76 for predicting no change", "least_change_taken_as_resolved": "0.95 eV"}, "conduction offset": {"bar": "missed, with a mean error in a change of 0.70 eV, against a bar of 0.35 and 1.42 for predicting no change", "least_change_taken_as_resolved": "0.95 eV"}}}, "known_limit": "Where our DFT code holds a lanthanide's 4f shell in the core, it uses pslibrary's PAW files with an added f projector. That projector was set by agreement with VASP, so a repeat in VASP isn't wholly independent. Our DFT code often warns that a k-mesh, which is shifted off Γ, lacks the crystal's symmetry. For 107 bulk crystals with that warning, the HSE06 gaps were within 0.1 eV of VASP's. Its effect on the slabs is untested.", "warnings": ["The 4f electrons of Sm are held in the core, as for a trivalent atom, by pslibrary's PAW files with an added f projector that was set by agreement with VASP.", "Nothing tests how far the two crystals would react in time, or whether this interface could be grown. Other faces, endings or oxygen contents can give very different values."], "caution": "Some of these results are doubtful; see the notes after them.", "substrate": {"formula": "Bi2O2Se", "space_group": "I4/mmm", "lattice_lengths_A": [3.884, 3.884, 12.224], "face": "(103)", "cells_in_the_ending": 1, "outer_planes_before_relaxing": "O, BiSe at 0.6 Å, Bi at 0.9 Å, O at 1.4 Å", "on_the_relaxed_bare_face": "each element's outermost atom lies at a depth of 0.0 Å for O, 0.6 Å for Bi and 0.8 Å for Se", "hse06_gap_eV": 0.86, "r2scan_rvv10_gap_without_spin_orbit_coupling_eV": 0.85, "spin_orbit_coupling_included": true, "bare_ionisation_energy_eV": 5.48, "bare_electron_affinity_eV": 4.62}, "film": {"formula": "Sm2O2Te", "space_group": "I4/mmm", "lattice_lengths_A": [3.991, 3.991, 12.676], "face": "(103)", "cells_in_the_ending": 1, "outer_planes_before_relaxing": "O, Sm₂Te at 0.7 Å, O at 1.5 Å, O at 2.9 Å", "on_the_relaxed_bare_face": "each element's outermost atom lies at a depth of 0.0 Å for O, 0.8 Å for Te and 0.8 Å for Sm", "note": "The lattice lengths are the unstrained crystal's, and the bare levels the strained film's.", "hse06_gap_eV": 2.02, "r2scan_rvv10_gap_without_spin_orbit_coupling_eV": 1.81, "spin_orbit_coupling_included": true, "bare_ionisation_energy_eV": 4.45, "bare_electron_affinity_eV": 2.43}, "fit": "1 cell of Sm₂O₂Te(103) on 1 of Bi₂O₂Se(103), with [010] along [010], in 32.8 Å² and 75 atoms; the film is strained by −2.7% and −3.1% in the plane and +1.4% along its normal", "values": {"valence_offset_eV": 0.81, "conduction_offset_eV": 1.97, "work_of_separation_J_per_m2": 1.62, "shortest_distance_across_A": 2.25, "interface_dipole_eV": -0.22, "alignment": "staggered (type II), with the lower conduction edge in Bi₂O₂Se and the higher valence edge in Sm₂O₂Te"}, "standard_errors": {}, "definitions": {"valence_offset_eV": "The film's valence edge less the substrate's.", "conduction_offset_eV": "The film's conduction edge less the substrate's.", "work_of_separation_J_per_m2": "The energy to part the interface into two relaxed slabs, with the film still strained.", "shortest_distance_across_A": "The shortest distance between an atom of the substrate and one of the film.", "interface_dipole_eV": "How far joining raises the film's levels against the substrate's, from where a common vacuum level puts them."}, "search": ["the learned potential PET-MAD, with D3's dispersion, relaxed 32 placings, and has a work of separation of 1.69 J/m² for this one", "Bi₂O₂Se ends, before relaxing and in one cell of its face, in O, BiSe at 0.6 Å, Bi at 0.9 Å, O at 1.4 Å", "Sm₂O₂Te ends, before relaxing and in one cell of its face, in O, Sm₂Te at 0.7 Å, O at 1.5 Å, O at 2.9 Å", "the potential has no spin, and was given Y in place of Sm"], "other_endings": [], "bonding": "shortest distance across 2.25 Å (O–Bi, the film's atom first); contacts within 1.17 times their covalent radii and 0.7 Å of both atoms' shortest: O–Bi 3.0 per nm² at 2.25 Å, Sm–O 3.0 per nm² at 2.35 Å, Sm–Se 6.1 per nm² at 3.29 Å, Sm–Bi 3.0 per nm² at 3.78 Å", "structure": {"cell_A": [[3.884, 0.0, 0.0], [-1.942, 8.444, 0.0], [0.0, 0.0, 56.0]], "symbols": "O Bi Se Bi O O Bi Se Bi O O Bi Se Bi O O Bi Se Bi O O Bi Se Bi O O Bi Se Bi O O Bi Se Bi O O Bi Se Bi O O Sm Te Sm O O Sm Te Sm O O Sm Te Sm O O Sm Te Sm O O Sm Te Sm O O Sm Te Sm O O Sm Te Sm O", "substrate_atoms": 40, "positions_from_the_learned_potential_A": [[1.91, 6.69, 7.5], [1.92, 4.45, 8.03], [-0.01, 1.99, 8.29], [-0.08, 7.52, 8.33], [-0.02, 5.38, 8.83], [1.93, 4.14, 10.22], [1.94, 1.85, 10.62], [1.97, 7.63, 10.85], [-0.01, 4.98, 11.17], [-0.01, 2.8, 11.64], [1.94, 1.41, 13.01], [-0.0, 7.6, 13.54], [1.94, 4.96, 13.71], [-0.0, 2.32, 13.88], [-0.0, 0.07, 14.41], [-0.0, 7.17, 15.82], [-0.0, 4.92, 16.35], [1.94, 2.28, 16.52], [1.94, 8.08, 16.69], [1.94, 5.83, 17.22], [-0.0, 4.49, 18.63], [-0.0, 2.24, 19.16], [-0.0, 8.04, 19.33], [1.94, 5.4, 19.5], [1.94, 3.15, 20.03], [-0.0, 1.81, 21.44], [1.94, 8.0, 21.98], [-0.0, 5.36, 22.14], [1.94, 2.72, 22.31], [1.94, 0.47, 22.85], [1.94, 7.58, 24.25], [1.95, 5.32, 24.72], [-0.0, 2.65, 24.92], [1.95, 0.06, 25.1], [0.0, 6.23, 25.61], [1.95, 4.89, 27.0], [1.95, 2.62, 27.58], [1.94, 8.44, 27.85], [0.01, 5.78, 27.83], [0.0, 3.55, 28.42], [0.0, 1.83, 48.5], [0.0, 3.92, 47.7], [1.95, 6.62, 47.84], [1.94, 1.04, 47.79], [1.94, 3.1, 47.04], [0.0, 4.39, 45.58], [0.0, 6.54, 45.02], [0.0, 0.84, 44.98], [1.94, 3.64, 44.82], [1.95, 5.76, 44.2], [0.0, 7.08, 42.86], [1.95, 0.7, 42.23], [0.0, 3.54, 42.12], [1.94, 6.39, 42.01], [0.0, 0.0, 41.38], [1.94, 1.29, 39.92], [1.95, 3.36, 39.29], [0.0, 6.19, 39.18], [0.0, 0.6, 39.07], [0.0, 2.66, 38.43], [1.94, 3.95, 36.98], [1.95, 6.01, 36.34], [1.95, 0.4, 36.24], [0.0, 3.25, 36.12], [0.0, 5.31, 35.49], [1.95, 6.65, 34.14], [0.0, 0.31, 33.44], [1.94, 3.08, 33.41], [0.0, 5.89, 33.35], [0.0, 7.99, 32.67], [0.0, 0.88, 31.26], [0.0, 2.99, 30.61], [1.94, 5.75, 30.64], [1.94, 0.07, 30.49], [1.95, 2.22, 29.84]], "relaxed_positions_A": [[1.91, 6.69, 7.5], [1.92, 4.45, 8.03], [-0.01, 1.99, 8.29], [-0.08, 7.52, 8.33], [-0.02, 5.38, 8.83], [1.93, 4.14, 10.22], [1.94, 1.85, 10.62], [1.97, 7.63, 10.85], [-0.01, 4.98, 11.17], [-0.01, 2.8, 11.64], [1.94, 1.41, 13.01], [0.0, 7.6, 13.54], [1.94, 4.96, 13.71], [0.0, 2.32, 13.88], [0.0, 0.07, 14.41], [0.0, 7.17, 15.82], [0.0, 4.92, 16.35], [1.94, 2.28, 16.52], [1.94, 8.08, 16.69], [1.94, 5.83, 17.22], [0.0, 4.49, 18.63], [0.0, 2.24, 19.16], [0.0, 8.04, 19.33], [1.94, 5.4, 19.5], [1.94, 3.15, 20.03], [0.0, 1.81, 21.44], [1.94, 8.0, 21.98], [0.0, 5.36, 22.14], [1.94, 2.72, 22.31], [1.94, 0.47, 22.85], [1.94, 7.58, 24.25], [1.94, 5.33, 24.76], [0.0, 2.63, 24.91], [1.94, 0.07, 25.1], [0.0, 6.23, 25.62], [1.94, 4.9, 27.03], [1.94, 2.63, 27.63], [1.95, 8.42, 27.88], [-0.0, 5.79, 27.86], [0.0, 3.56, 28.42], [0.0, 1.8, 48.81], [0.0, 3.89, 48.01], [1.95, 6.59, 48.15], [1.94, 1.01, 48.1], [1.94, 3.07, 47.34], [0.0, 4.36, 45.89], [0.0, 6.5, 45.33], [0.0, 0.81, 45.29], [1.94, 3.61, 45.12], [1.94, 5.73, 44.51], [0.0, 7.05, 43.17], [1.95, 0.67, 42.54], [0.0, 3.51, 42.43], [1.94, 6.36, 42.31], [0.0, -0.03, 41.68], [1.94, 1.26, 40.23], [1.95, 3.32, 39.59], [0.0, 6.16, 39.49], [0.0, 0.57, 39.37], [0.0, 2.63, 38.74], [1.94, 3.92, 37.28], [1.95, 5.98, 36.65], [1.95, 0.37, 36.54], [0.0, 3.22, 36.43], [0.0, 5.28, 35.8], [1.95, 6.63, 34.37], [0.0, 0.35, 33.64], [1.94, 3.08, 33.59], [0.0, 5.82, 33.54], [0.0, 7.96, 32.81], [0.0, 0.89, 31.37], [0.0, 3.05, 30.71], [1.94, 5.73, 30.73], [1.94, 0.01, 30.54], [1.94, 2.22, 29.84]], "largest_force_eV_per_A": 0.024}, "notes_on_the_results": {"warnings": ["In the slab of Sm₂O₂Te, the elements' potentials have shifted from the bulk's by amounts that differ by 0.65 eV, and their mean places its edges.", "The comparison with measurements had no search of the whole zone, and took every spin–orbit shift from r²SCAN, so it doesn't test how the edges of Bi₂O₂Se are found here."]}, "run_times": ["structure search with the learned potential PET-MAD and D3 (75 atoms): 156 s on 16 vCPUs (AMD EPYC).", "r²SCAN+rVV10 potentials and edges of a bulk crystal in our DFT code, 2 runs (5 atoms): 5 to 14 s each on 16 vCPUs (AMD EPYC, Intel Xeon).", "HSE06 band edges of a bulk crystal in our DFT code (5 atoms): 6 s on 16 vCPUs (AMD EPYC).", "HSE06 band edges of a bulk crystal in our DFT code (5 atoms): 119 s on 16 vCPUs (AMD EPYC).", "r²SCAN+rVV10 relaxation of a slab in our DFT code, 3 runs (35 to 75 atoms): 59 to 663 s each on 16 vCPUs (Intel Xeon).", "r²SCAN+rVV10 single point of a slab in our DFT code, 3 runs (35 to 75 atoms): 42 to 213 s each on 16 vCPUs (Intel Xeon).", "HSE06 band edges of Bi₂O₂Se, at listed points and over the zone, in our DFT code (5 atoms): 14 s on 16 vCPUs (AMD EPYC).", "HSE06 band edges of Bi₂O₂Se over the zone, without and with spin–orbit coupling, each started from r²SCAN, in our DFT code (5 atoms): 34 s on 16 vCPUs (Intel Xeon).", "HSE06 band edges of Sm₂O₂Te, at listed points and over the zone, in our DFT code (5 atoms): 12 s on 16 vCPUs (AMD EPYC)."]}